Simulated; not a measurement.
{"series": "Guests at the Σ13 (31-40)[0001] symmetric tilt boundary of Ru (hcp)", "what_changes": "the guest", "about": "These values are gathered from the members' own records, and the series may have further members that aren't given here. A pair of members is compared in the methods that have both. The methods disagree on it if two put it in opposite orders, each by more than any stated margin, and it's otherwise too close to tell if one is within that margin. Signs are counted likewise. A percentage is null where the mean size is within the margin. Agreement between methods doesn't show that they're right.", "quantities": [{"quantity": "segregation energy, in eV: the guest's lowest form at the boundary less its lowest in the bulk, so negative where it's bound", "methods_and_checks": [{"for": ["H", "B", "C", "N", "O", "F", "Mg", "Al", "Si", "P", "S", "Cl", "Ti", "Ni", "Cu", "Zn", "Ge", "Zr", "Nb", "Mo", "Ag", "In", "Sn", "Ta", "W"], "about": "r²SCAN relaxations, from a learned potential's search, with the other methods as single points on those structures, scaled to their own lattices. They're at 0 K, with one guest in a small periodic cell. In our tests on 14 cases in metals, twice the area moved the lowest segregation energy by 0.04 eV on average (6% of the mean size, and at most 0.20 eV), and the change in the work of separation by 0.05 eV on average (5% of the mean size, and at most 0.39 eV). Harder searches on other potentials found a form over 0.05 eV lower, in the bulk or at the boundary, in none of 40 random cases, and on the faces in 1 of 40. This sort missed its lab check, of segregation energies in metals. Differences between guests' enthalpies in one metal were off by 0.43 eV, or 139% of their measured size. The median of three of our higher-energy boundaries stood for a polycrystal. Ours is the lowest site's energy at 0 K, while a measurement is made hot, and averages over many sites."}, {"for": ["Cr", "Mn", "Co"], "about": "r²SCAN relaxations, from a learned potential's search, with the other methods as single points on those structures, scaled to their own lattices. They're at 0 K, with one guest in a small periodic cell. In our tests on 14 cases in metals, twice the area moved the lowest segregation energy by 0.04 eV on average (6% of the mean size, and at most 0.20 eV), and the change in the work of separation by 0.05 eV on average (5% of the mean size, and at most 0.39 eV). Harder searches on other potentials found a form over 0.05 eV lower, in the bulk or at the boundary, in none of 40 random cases, and on the faces in 1 of 40. This sort missed its lab check, of segregation energies in metals. Differences between guests' enthalpies in one metal were off by 0.43 eV, or 139% of their measured size. The median of three of our higher-energy boundaries stood for a polycrystal. Ours is the lowest site's energy at 0 K, while a measurement is made hot, and averages over many sites."}], "members": [{"member": "H", "r²SCAN": -0.22, "PBEsol": -0.21, "RPBE": -0.2}, {"member": "B", "r²SCAN": -1.81, "PBEsol": -1.96, "RPBE": -1.64}, {"member": "C", "r²SCAN": -1.23, "PBEsol": -1.3, "RPBE": -1.06}, {"member": "N", "r²SCAN": -1.52, "PBEsol": -1.57, "RPBE": -1.39}, {"member": "O", "r²SCAN": -1.84, "PBEsol": -1.99, "RPBE": -1.72}, {"member": "F", "r²SCAN": -1.95, "PBEsol": -1.9, "RPBE": -1.8}, {"member": "Mg", "r²SCAN": -1.3, "PBEsol": -1.33, "RPBE": -1.25}, {"member": "Al", "r²SCAN": -0.74, "PBEsol": -0.8}, {"member": "Si", "r²SCAN": -1.45, "PBEsol": -1.47, "RPBE": -1.36}, {"member": "P", "r²SCAN": -2.24, "PBEsol": -2.23, "RPBE": -2.09}, {"member": "S", "r²SCAN": -2.41, "PBEsol": -2.47, "RPBE": -2.18}, {"member": "Cl", "r²SCAN": -2.02, "PBEsol": -1.86, "RPBE": -1.82}, {"member": "Ti", "r²SCAN": -0.81, "PBEsol": -0.87, "RPBE": -0.79}, {"member": "Cr", "r²SCAN": -0.34, "PBEsol": -0.45, "RPBE": -0.39}, {"member": "Mn", "r²SCAN": -0.53}, {"member": "Co", "r²SCAN": -0.63, "PBEsol": -0.5, "RPBE": -0.45}, {"member": "Ni", "r²SCAN": -0.63, "PBEsol": -0.66, "RPBE": -0.55}, {"member": "Cu"}, {"member": "Zn"}, {"member": "Ge", "r²SCAN": -1.3, "PBEsol": -1.32, "RPBE": -1.19}, {"member": "Zr", "r²SCAN": -1.81, "PBEsol": -1.88, "RPBE": -1.7}, {"member": "Nb", "r²SCAN": -1.01, "PBEsol": -1.08, "RPBE": -0.93}, {"member": "Mo", "r²SCAN": -0.38, "PBEsol": -0.44, "RPBE": -0.34}, {"member": "Ag", "r²SCAN": -1.22, "PBEsol": -1.13, "RPBE": -1.17}, {"member": "In", "r²SCAN": -1.4, "PBEsol": -1.41, "RPBE": -1.35}, {"member": "Sn", "r²SCAN": -1.17, "PBEsol": -1.22, "RPBE": -1.12}, {"member": "Ta", "PBEsol": -1.01, "RPBE": -0.85}, {"member": "W", "r²SCAN": -0.34, "PBEsol": -0.33, "RPBE": -0.3}]}, {"quantity": "change in the ideal work of separation, in eV for each guest, when the boundary is parted into two free faces, with the guest in its lowest form on or just under either face", "methods_and_checks": [{"for": ["H", "B", "C", "N", "O", "F", "Mg", "Al", "Si", "P", "S", "Cl", "Ti", "Ni", "Cu", "Zn", "Ge", "Zr", "Nb", "Mo", "Ag", "In", "Sn", "Ta", "W"], "about": "r²SCAN relaxations, from a learned potential's search, with the other methods as single points on those structures, scaled to their own lattices. They're at 0 K, with one guest in a small periodic cell. In our tests on 14 cases in metals, twice the area moved the lowest segregation energy by 0.04 eV on average (6% of the mean size, and at most 0.20 eV), and the change in the work of separation by 0.05 eV on average (5% of the mean size, and at most 0.39 eV). Harder searches on other potentials found a form over 0.05 eV lower, in the bulk or at the boundary, in none of 40 random cases, and on the faces in 1 of 40. This sort passed its lab check, of the sign of a guest's effect on cohesion in metals. Most of those measurements are loose, and the size of the change is unchecked."}, {"for": ["Cr", "Mn", "Co"], "about": "r²SCAN relaxations, from a learned potential's search, with the other methods as single points on those structures, scaled to their own lattices. They're at 0 K, with one guest in a small periodic cell. In our tests on 14 cases in metals, twice the area moved the lowest segregation energy by 0.04 eV on average (6% of the mean size, and at most 0.20 eV), and the change in the work of separation by 0.05 eV on average (5% of the mean size, and at most 0.39 eV). Harder searches on other potentials found a form over 0.05 eV lower, in the bulk or at the boundary, in none of 40 random cases, and on the faces in 1 of 40. This sort passed its lab check, of the sign of a guest's effect on cohesion in metals. Most of those measurements are loose, and the size of the change is unchecked."}], "members": [{"member": "H", "note": "In r²SCAN and RPBE, on the faces, the cell without the guest is magnetic, which may be an artefact.", "r²SCAN": -0.74}, {"member": "B", "note": "In r²SCAN and RPBE, on the faces, the cell without the guest is magnetic, which may be an artefact.", "r²SCAN": 0.04, "PBEsol": 0.02, "RPBE": 0.12}, {"member": "C", "note": "In r²SCAN and RPBE, on the faces, the cell without the guest is magnetic, which may be an artefact.", "r²SCAN": -0.4, "PBEsol": -0.31, "RPBE": -0.43}, {"member": "N", "note": "In r²SCAN and RPBE, on the faces, the cell without the guest is magnetic, which may be an artefact.", "r²SCAN": -1.18, "PBEsol": -1.21, "RPBE": -1.31}, {"member": "O", "note": "In r²SCAN and RPBE, on the faces, the cell without the guest is magnetic, which may be an artefact.", "r²SCAN": -2.25, "PBEsol": -2.38, "RPBE": -2.4}, {"member": "F", "note": "In r²SCAN and RPBE, on the faces, the cell without the guest is magnetic, which may be an artefact.", "r²SCAN": -3.76, "PBEsol": -4.01, "RPBE": -3.76}, {"member": "Mg", "note": "In r²SCAN and RPBE, on the faces, the cell without the guest is magnetic, which may be an artefact.", "r²SCAN": -1.0, "PBEsol": -1.19, "RPBE": -0.74}, {"member": "Al", "note": "In r²SCAN and RPBE, on the faces, the cell without the guest is magnetic, which may be an artefact.", "r²SCAN": -0.7, "PBEsol": -0.84, "RPBE": -0.59}, {"member": "Si", "note": "In r²SCAN and RPBE, on the faces, the cell without the guest is magnetic, which may be an artefact.", "r²SCAN": -0.44, "PBEsol": -0.49, "RPBE": -0.35}, {"member": "P", "note": "In r²SCAN and RPBE, on the faces, the cell without the guest is magnetic, which may be an artefact.", "r²SCAN": -1.05, "PBEsol": -0.88, "RPBE": -1.0}, {"member": "S", "note": "In r²SCAN and RPBE, on the faces, the cell without the guest is magnetic, which may be an artefact.", "r²SCAN": -2.87, "PBEsol": -2.66, "RPBE": -2.79}, {"member": "Cl", "note": "In r²SCAN and RPBE, on the faces, the cell without the guest is magnetic, which may be an artefact.", "r²SCAN": -4.67, "PBEsol": -4.5, "RPBE": -4.54}, {"member": "Ti", "note": "In r²SCAN and RPBE, on the faces, the cell without the guest is magnetic, which may be an artefact.", "r²SCAN": 0.0, "PBEsol": -0.18, "RPBE": -0.02}, {"member": "Cr", "note": "In r²SCAN and RPBE, on the faces, the cell without the guest is magnetic, which may be an artefact.", "r²SCAN": -0.31}, {"member": "Mn", "r²SCAN": -0.59}, {"member": "Co", "note": "In r²SCAN and RPBE, on the faces, the cell without the guest is magnetic, which may be an artefact.", "r²SCAN": -0.22, "PBEsol": 0.0, "RPBE": -0.1}, {"member": "Ni", "note": "In r²SCAN and RPBE, on the faces, the cell without the guest is magnetic, which may be an artefact.", "r²SCAN": -0.3, "PBEsol": -0.36, "RPBE": -0.34}, {"member": "Cu", "note": "In r²SCAN and RPBE, on the faces, the cell without the guest is magnetic, which may be an artefact.", "r²SCAN": -0.81, "PBEsol": -0.88, "RPBE": -0.86}, {"member": "Zn", "note": "In r²SCAN and RPBE, on the faces, the cell without the guest is magnetic, which may be an artefact.", "r²SCAN": -1.18, "PBEsol": -1.28, "RPBE": -1.2}, {"member": "Ge", "note": "In r²SCAN and RPBE, on the faces, the cell without the guest is magnetic, which may be an artefact.", "r²SCAN": -1.13, "PBEsol": -1.18, "RPBE": -1.04}, {"member": "Zr", "note": "In r²SCAN and RPBE, on the faces, the cell without the guest is magnetic, which may be an artefact.", "r²SCAN": -0.09, "PBEsol": -0.26, "RPBE": -0.05}, {"member": "Nb", "note": "In r²SCAN and RPBE, on the faces, the cell without the guest is magnetic, which may be an artefact.", "r²SCAN": 0.26, "PBEsol": 0.15, "RPBE": 0.25}, {"member": "Mo", "note": "In r²SCAN and RPBE, on the faces, the cell without the guest is magnetic, which may be an artefact.", "r²SCAN": 0.05, "PBEsol": 0.07, "RPBE": -0.01}, {"member": "Ag", "note": "In r²SCAN and RPBE, on the faces, the cell without the guest is magnetic, which may be an artefact.", "r²SCAN": -1.35, "PBEsol": -1.34, "RPBE": -1.34}, {"member": "In", "note": "In r²SCAN and RPBE, on the faces, the cell without the guest is magnetic, which may be an artefact.", "r²SCAN": -1.54, "PBEsol": -1.69, "RPBE": -1.49}, {"member": "Sn", "note": "In r²SCAN and RPBE, on the faces, the cell without the guest is magnetic, which may be an artefact.", "r²SCAN": -1.82, "PBEsol": -1.91, "RPBE": -1.69}, {"member": "Ta", "note": "In r²SCAN and RPBE, on the faces, the cell without the guest is magnetic, which may be an artefact.", "r²SCAN": 0.44, "PBEsol": 0.46, "RPBE": 0.39}, {"member": "W", "note": "In r²SCAN and RPBE, on the faces, the cell without the guest is magnetic, which may be an artefact.", "r²SCAN": 0.0, "PBEsol": -0.06, "RPBE": -0.06}]}]}